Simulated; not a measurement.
{"material": "Fm-3m LiCl(100) on Pm-3m KMgF₃(100)", "family": "junctions of semiconductors and insulators", "design": {"substrate": "KMgF3", "film": "LiCl", "fit": 1}, "method": "One abrupt interface between two stoichiometric slabs in vacuum, at 0 K, with the film strained to the substrate. Indices are on the axes of each space group's standard setting. Each crystal was relaxed beforehand in r²SCAN+rVV10 in VASP. The learned potential PET-MAD ranked its faces and endings, and with D3 chose the arrangement, and but for magnetic metals and some other magnets set the film's thinning and inner displacements and each slab's far face, which DFT holds as they are. r²SCAN+rVV10 in our DFT code (PAW, 480 eV, dipole correction) relaxed up to 6 Å on each side of the interface, and the same atoms of each slab alone, for up to three pairs of endings. The values are those of the pair with the highest work of separation less the cost of its two cuts, which is the potential's less what the bare slabs gain in DFT. Band edges are those of the unstrained bulk crystals in HSE06, plus any spin–orbit shift from r²SCAN in VASP, lined up by the atoms' potentials in each slab's middle, and followed to the interface along any field there.", "check_against_measurements": {"summary": "The valence offsets were compared with published measurements on 103 pairs, whatever face was measured, and the conduction offsets on 40, many of them derived from measured gaps. They were 0.91 and 0.93 eV off (root mean square). Half of the valence offsets were within 0.38 eV, but 19 missed by over 1 eV, and the worst by 3.9 eV. Sorted afterwards, those with a face that is said to be made neutral by a partly filled plane, or with a warning of a field, did no better than predicting no change, and those with a gap of over 6 eV were about 1.2 eV off. The work and the dipole are unchecked. About a fifth of the library was added after this comparison: most of its magnets, ordered alloys and semimetals, every crystal of over 24 atoms, and those with Pr, Nd or a noble gas.", "properties": {"valence offset": {"bar": "missed, with a mean error in a change of 0.92 eV, against a bar of 0.35 and 1.76 for predicting no change", "least_change_taken_as_resolved": "0.95 eV"}, "conduction offset": {"bar": "missed, with a mean error in a change of 0.70 eV, against a bar of 0.35 and 1.42 for predicting no change", "least_change_taken_as_resolved": "0.95 eV"}}}, "known_limit": "Our DFT code often warns that a k-mesh, which is shifted off Γ, lacks the crystal's symmetry. For 107 bulk crystals with that warning, the HSE06 gaps were within 0.1 eV of VASP's. Its effect on the slabs is untested.", "warnings": ["Nothing tests how far the two crystals would react in time, or whether this interface could be grown. Other faces, endings or oxygen contents can give very different values."], "substrate": {"formula": "KMgF3", "space_group": "Pm-3m", "lattice_lengths_A": [3.95, 3.95, 3.95], "face": "(100)", "cells_in_the_ending": 1, "outer_planes_before_relaxing": "MgF₂, KF at 2.0 Å", "on_the_relaxed_bare_face": "each element's outermost atom lies at a depth of 0.0 Å for F, 0.1 Å for Mg and 2.0 Å for K", "hse06_gap_eV": 9.8, "r2scan_rvv10_gap_without_spin_orbit_coupling_eV": 8.41, "spin_orbit_coupling_included": false, "bare_ionisation_energy_eV": 9.41, "bare_electron_affinity_eV": -0.39}, "film": {"formula": "LiCl", "space_group": "Fm-3m", "lattice_lengths_A": [5.083, 5.083, 5.083], "face": "(100)", "cells_in_the_ending": 1, "outer_planes_before_relaxing": "LiCl, LiCl at 2.5 Å", "on_the_relaxed_bare_face": "each element's outermost atom lies at a depth of 0.0 Å for Cl and 0.2 Å for Li", "note": "The lattice lengths are the unstrained crystal's, and the bare levels the strained film's.", "hse06_gap_eV": 7.89, "r2scan_rvv10_gap_without_spin_orbit_coupling_eV": 7.33, "spin_orbit_coupling_included": false, "bare_ionisation_energy_eV": 7.88, "bare_electron_affinity_eV": -0.01}, "fit": "5 cells of LiCl(100) on 4 of KMgF₃(100), with [031] along [010], in 62.4 Å² and 180 atoms; the film is strained by −1.7% and −1.7% in the plane and +1.4% along its normal", "values": {"valence_offset_eV": 2.03, "conduction_offset_eV": 0.13, "work_of_separation_J_per_m2": 0.32, "shortest_distance_across_A": 1.94, "interface_dipole_eV": 0.51, "alignment": "between types I and II, as the two conduction edges are nearly level"}, "standard_errors": {"work_of_separation_J_per_m2": 0.03, "valence_offset_eV": 0.47, "conduction_offset_eV": 0.47, "interface_dipole_eV": 0.19, "shortest_distance_across_A": 0.04}, "definitions": {"valence_offset_eV": "The film's valence edge less the substrate's.", "conduction_offset_eV": "The film's conduction edge less the substrate's.", "work_of_separation_J_per_m2": "The energy to part the interface into two relaxed slabs, with the film still strained.", "shortest_distance_across_A": "The shortest distance between an atom of the substrate and one of the film.", "interface_dipole_eV": "How far joining raises the film's levels against the substrate's, from where a common vacuum level puts them.", "standard_errors": "Rough allowances for tied endings, a field in a slab, charge in r²SCAN's bands or a semimetal's gap on the k-mesh. They aren't statistical, and leave out the method's own error."}, "search": ["the learned potential PET-MAD, with D3's dispersion, relaxed 32 placings of 2 pairs of endings, and has a work of separation of 0.35 J/m² for this one", "KMgF₃ ends, before relaxing and in one cell of its face, in MgF₂, KF at 2.0 Å", "LiCl ends, before relaxing and in one cell of its face, in LiCl, LiCl at 2.5 Å"], "other_endings": ["in the same DFT with KMgF₃ ending in KF, MgF₂ at 2.0 Å, which ranks 0.06 J/m² behind: valence offset +1.10 eV, conduction offset −0.80 eV, dipole +0.89 eV and work of separation 0.27 J/m², with a bare ionisation energy of 8.10 eV for KMgF₃ and Li–F nearest across (its joined cell's furthest atom, of Li, moved 0.96 Å)", "another pair of endings ties with the first, in this ranking or in the potential's alone, so its values could have come first"], "bonding": "shortest distance across 1.94 Å (Li–F, the film's atom first); contacts within 1.17 times their covalent radii and 0.7 Å of both atoms' shortest: Li–F 3.2 per nm² at 1.94 Å, Cl–Mg 3.2 per nm² at 2.70–2.74 Å", "structure": {"cell_A": [[7.9, 0.0, 0.0], [0.0, 7.9, 0.0], [0.0, 0.0, 51.84]], "symbols": "K F Mg F F K F Mg F F K F Mg F F K F Mg F F K F Mg F F K F Mg F F K F Mg F F K F Mg F F K F Mg F F K F Mg F F K F Mg F F K F Mg F F K F Mg F F K F Mg F F K F Mg F F K F Mg F F K F Mg F F K F Mg F F K F Mg F F K F Mg F F Li Cl Li Cl Li Cl Li Cl Li Cl Li Cl Li Cl Li Cl Li Cl Li Cl Li Cl Li Cl Li Cl Li Cl Li Cl Li Cl Li Cl Li Cl Li Cl Li Cl Li Cl Li Cl Li Cl Li Cl Li Cl Li Cl Li Cl Li Cl Li Cl Li Cl Li Cl Li Cl Li Cl Li Cl Li Cl Li Cl Li Cl Li Cl Li Cl Li Cl", "substrate_atoms": 100, "positions_from_the_learned_potential_A": [[7.9, 7.9, 6.7], [1.97, 1.98, 6.62], [1.97, 1.97, 8.6], [7.9, 1.97, 8.61], [1.97, 7.9, 8.62], [7.9, 7.9, 10.6], [1.97, 1.97, 10.59], [1.98, 1.98, 12.58], [0.0, 1.98, 12.58], [1.98, 0.0, 12.58], [0.0, 0.0, 14.55], [1.98, 1.98, 14.55], [1.98, 1.98, 16.53], [0.0, 1.98, 16.53], [1.98, 0.0, 16.53], [0.0, 0.0, 18.5], [1.98, 1.98, 18.5], [1.96, 1.98, 20.5], [7.89, 1.97, 20.45], [1.98, 7.89, 20.53], [0.0, 7.88, 22.48], [1.81, 2.05, 22.51], [1.92, 1.86, 24.45], [7.8, 1.97, 24.82], [1.97, 7.82, 24.3], [7.9, 3.95, 6.7], [1.97, 5.93, 6.62], [1.97, 5.92, 8.6], [7.9, 5.92, 8.61], [1.97, 3.95, 8.62], [7.9, 3.95, 10.6], [1.97, 5.92, 10.59], [1.98, 5.92, 12.58], [0.0, 5.92, 12.58], [1.98, 3.95, 12.58], [0.0, 3.95, 14.55], [1.98, 5.92, 14.55], [1.98, 5.92, 16.53], [0.0, 5.92, 16.53], [1.98, 3.95, 16.53], [0.0, 3.95, 18.5], [1.98, 5.92, 18.5], [1.98, 5.91, 20.49], [0.01, 5.93, 20.46], [1.98, 3.94, 20.46], [7.88, 3.97, 22.53], [1.97, 5.77, 22.47], [2.07, 5.87, 24.43], [0.09, 5.92, 24.53], [2.06, 3.85, 24.82], [3.95, 7.9, 6.7], [5.92, 1.98, 6.62], [5.92, 1.97, 8.6], [3.95, 1.97, 8.61], [5.92, 7.9, 8.62], [3.95, 7.9, 10.6], [5.92, 1.97, 10.59], [5.92, 1.98, 12.58], [3.95, 1.98, 12.58], [5.92, 0.0, 12.58], [3.95, 0.0, 14.55], [5.92, 1.98, 14.55], [5.92, 1.98, 16.53], [3.95, 1.98, 16.53], [5.92, 0.0, 16.53], [3.95, 0.0, 18.5], [5.92, 1.98, 18.5], [5.93, 1.99, 20.48], [3.94, 1.97, 20.53], [5.92, 0.01, 20.49], [3.95, 7.89, 22.46], [5.99, 2.07, 22.46], [5.81, 2.04, 24.42], [3.87, 1.94, 24.29], [5.91, 0.08, 24.29], [3.95, 3.95, 6.7], [5.92, 5.93, 6.62], [5.92, 5.92, 8.6], [3.95, 5.92, 8.61], [5.92, 3.95, 8.62], [3.95, 3.95, 10.6], [5.92, 5.92, 10.59], [5.92, 5.92, 12.58], [3.95, 5.92, 12.58], [5.92, 3.95, 12.58], [3.95, 3.95, 14.55], [5.92, 5.92, 14.55], [5.92, 5.92, 16.53], [3.95, 5.92, 16.53], [5.92, 3.95, 16.53], [3.95, 3.95, 18.5], [5.92, 5.92, 18.5], [5.94, 5.93, 20.47], [3.96, 5.92, 20.49], [5.92, 3.96, 20.46], [3.98, 3.95, 22.49], [6.02, 5.91, 22.44], [6.0, 6.02, 24.4], [4.02, 5.94, 24.29], [5.93, 4.03, 24.51], [6.45, 7.28, 45.04], [7.24, 1.75, 45.22], [7.25, 1.76, 42.66], [6.45, 7.28, 42.59], [6.45, 7.28, 40.04], [7.24, 1.75, 40.04], [7.24, 1.75, 37.47], [6.45, 7.28, 37.47], [6.45, 7.28, 34.89], [7.24, 1.75, 34.89], [7.24, 1.75, 32.31], [6.45, 7.28, 32.31], [6.43, 7.29, 29.77], [7.25, 1.72, 29.75], [7.53, 1.89, 26.75], [6.34, 7.04, 27.06], [0.13, 4.12, 45.04], [0.92, 6.49, 45.22], [0.93, 6.5, 42.66], [0.13, 4.12, 42.59], [0.13, 4.12, 40.04], [0.92, 6.49, 40.04], [0.92, 6.49, 37.47], [0.13, 4.12, 37.47], [0.13, 4.12, 34.89], [0.92, 6.49, 34.89], [0.92, 6.49, 32.31], [0.13, 4.12, 32.31], [0.17, 4.06, 29.76], [0.9, 6.54, 29.77], [0.74, 6.47, 27.37], [0.14, 4.14, 27.33], [3.29, 5.7, 45.04], [4.08, 0.17, 45.22], [4.09, 0.18, 42.66], [3.29, 5.7, 42.59], [3.29, 5.7, 40.04], [4.08, 0.17, 40.04], [4.08, 0.17, 37.47], [3.29, 5.7, 37.47], [3.29, 5.7, 34.89], [4.08, 0.17, 34.89], [4.08, 0.17, 32.31], [3.29, 5.7, 32.31], [3.24, 5.69, 29.76], [4.07, 0.17, 29.72], [4.13, 0.17, 27.28], [3.08, 5.85, 27.09], [4.87, 2.54, 45.04], [5.66, 4.91, 45.22], [5.67, 4.92, 42.66], [4.87, 2.54, 42.59], [4.87, 2.54, 40.04], [5.66, 4.91, 40.04], [5.66, 4.91, 37.47], [4.87, 2.54, 37.47], [4.87, 2.54, 34.89], [5.66, 4.91, 34.89], [5.66, 4.91, 32.31], [4.87, 2.54, 32.31], [4.9, 2.51, 29.78], [5.62, 4.89, 29.76], [5.74, 4.7, 27.36], [5.11, 2.4, 27.01], [1.71, 0.96, 45.04], [2.5, 3.33, 45.22], [2.51, 3.34, 42.66], [1.71, 0.96, 42.59], [1.71, 0.96, 40.04], [2.5, 3.33, 40.04], [2.5, 3.33, 37.47], [1.71, 0.96, 37.47], [1.71, 0.96, 34.89], [2.5, 3.33, 34.89], [2.5, 3.33, 32.31], [1.71, 0.96, 32.31], [1.7, 1.05, 29.77], [2.55, 3.34, 29.76], [2.4, 3.61, 26.74], [1.88, 1.17, 27.05]], "relaxed_positions_A": [[7.9, 7.9, 6.7], [1.97, 1.98, 6.62], [1.97, 1.97, 8.6], [7.9, 1.97, 8.61], [1.97, 7.9, 8.62], [7.9, 7.9, 10.6], [1.97, 1.97, 10.59], [1.98, 1.98, 12.58], [0.0, 1.98, 12.58], [1.98, 0.0, 12.58], [0.0, 0.0, 14.55], [1.98, 1.98, 14.55], [1.98, 1.98, 16.53], [0.0, 1.98, 16.53], [1.98, 0.0, 16.53], [0.0, 0.0, 18.5], [1.98, 1.98, 18.5], [1.96, 1.98, 20.5], [7.89, 1.97, 20.46], [1.98, 7.89, 20.54], [-0.01, 7.88, 22.48], [1.81, 2.05, 22.51], [1.92, 1.85, 24.45], [7.8, 1.96, 24.83], [1.97, 7.82, 24.3], [7.9, 3.95, 6.7], [1.97, 5.93, 6.62], [1.97, 5.92, 8.6], [7.9, 5.92, 8.61], [1.97, 3.95, 8.62], [7.9, 3.95, 10.6], [1.97, 5.92, 10.59], [1.98, 5.92, 12.58], [0.0, 5.92, 12.58], [1.98, 3.95, 12.58], [0.0, 3.95, 14.55], [1.98, 5.92, 14.55], [1.98, 5.92, 16.53], [0.0, 5.92, 16.53], [1.98, 3.95, 16.53], [0.0, 3.95, 18.5], [1.98, 5.92, 18.5], [1.98, 5.91, 20.48], [0.01, 5.93, 20.47], [1.98, 3.94, 20.46], [7.87, 3.97, 22.52], [1.96, 5.77, 22.47], [2.07, 5.87, 24.42], [0.09, 5.92, 24.53], [2.06, 3.85, 24.84], [3.95, 7.9, 6.7], [5.92, 1.98, 6.62], [5.92, 1.97, 8.6], [3.95, 1.97, 8.61], [5.92, 7.9, 8.62], [3.95, 7.9, 10.6], [5.92, 1.97, 10.59], [5.92, 1.98, 12.58], [3.95, 1.98, 12.58], [5.92, 0.0, 12.58], [3.95, 0.0, 14.55], [5.92, 1.98, 14.55], [5.92, 1.98, 16.53], [3.95, 1.98, 16.53], [5.92, 0.0, 16.53], [3.95, 0.0, 18.5], [5.92, 1.98, 18.5], [5.93, 1.99, 20.48], [3.94, 1.97, 20.54], [5.92, 0.01, 20.5], [3.96, 7.89, 22.46], [6.0, 2.07, 22.47], [5.81, 2.04, 24.42], [3.87, 1.94, 24.29], [5.91, 0.07, 24.3], [3.95, 3.95, 6.7], [5.92, 5.93, 6.62], [5.92, 5.92, 8.6], [3.95, 5.92, 8.61], [5.92, 3.95, 8.62], [3.95, 3.95, 10.6], [5.92, 5.92, 10.59], [5.92, 5.92, 12.58], [3.95, 5.92, 12.58], [5.92, 3.95, 12.58], [3.95, 3.95, 14.55], [5.92, 5.92, 14.55], [5.92, 5.92, 16.53], [3.95, 5.92, 16.53], [5.92, 3.95, 16.53], [3.95, 3.95, 18.5], [5.92, 5.92, 18.5], [5.94, 5.93, 20.47], [3.96, 5.93, 20.5], [5.92, 3.96, 20.46], [3.97, 3.95, 22.48], [6.02, 5.92, 22.44], [5.99, 6.01, 24.39], [4.02, 5.93, 24.3], [5.93, 4.03, 24.51], [6.46, 7.28, 45.06], [7.24, 1.75, 45.24], [7.25, 1.76, 42.68], [6.45, 7.28, 42.61], [6.45, 7.28, 40.07], [7.24, 1.75, 40.07], [7.24, 1.75, 37.49], [6.45, 7.28, 37.49], [6.45, 7.28, 34.91], [7.24, 1.75, 34.91], [7.24, 1.75, 32.34], [6.45, 7.28, 32.34], [6.43, 7.29, 29.75], [7.25, 1.72, 29.77], [7.53, 1.89, 26.76], [6.36, 7.07, 27.09], [0.14, 4.12, 45.06], [0.92, 6.49, 45.24], [0.93, 6.5, 42.68], [0.13, 4.12, 42.61], [0.13, 4.12, 40.07], [0.92, 6.49, 40.07], [0.92, 6.49, 37.49], [0.13, 4.12, 37.49], [0.13, 4.12, 34.91], [0.92, 6.49, 34.91], [0.92, 6.49, 32.34], [0.13, 4.12, 32.34], [0.17, 4.06, 29.75], [0.9, 6.54, 29.78], [0.75, 6.48, 27.38], [0.14, 4.15, 27.33], [3.3, 5.7, 45.06], [4.08, 0.17, 45.24], [4.09, 0.18, 42.68], [3.29, 5.7, 42.61], [3.29, 5.7, 40.07], [4.08, 0.17, 40.07], [4.08, 0.17, 37.49], [3.29, 5.7, 37.49], [3.29, 5.7, 34.91], [4.08, 0.17, 34.91], [4.08, 0.17, 32.34], [3.29, 5.7, 32.34], [3.24, 5.69, 29.75], [4.07, 0.17, 29.74], [4.13, 0.18, 27.27], [3.11, 5.83, 27.12], [4.88, 2.54, 45.06], [5.66, 4.91, 45.24], [5.67, 4.92, 42.68], [4.87, 2.54, 42.61], [4.87, 2.54, 40.07], [5.66, 4.91, 40.07], [5.66, 4.91, 37.49], [4.87, 2.54, 37.49], [4.87, 2.54, 34.91], [5.66, 4.91, 34.91], [5.66, 4.91, 32.34], [4.87, 2.54, 32.34], [4.9, 2.51, 29.77], [5.63, 4.9, 29.78], [5.73, 4.72, 27.38], [5.09, 2.42, 27.03], [1.72, 0.96, 45.06], [2.5, 3.33, 45.24], [2.51, 3.34, 42.68], [1.71, 0.96, 42.61], [1.71, 0.96, 40.07], [2.5, 3.33, 40.07], [2.5, 3.33, 37.49], [1.71, 0.96, 37.49], [1.71, 0.96, 34.91], [2.5, 3.33, 34.91], [2.5, 3.33, 32.34], [1.71, 0.96, 32.34], [1.71, 1.05, 29.76], [2.55, 3.34, 29.78], [2.42, 3.61, 26.74], [1.86, 1.16, 27.07]], "largest_force_eV_per_A": 0.065}, "run_times": ["structure search with the learned potential PET-MAD and D3 (180 atoms): 349 s on 16 vCPUs (AMD EPYC).", "r²SCAN+rVV10 potentials and edges of a bulk crystal in our DFT code, 2 runs (2 to 5 atoms): 4 to 7 s each on 16 vCPUs (AMD EPYC).", "HSE06 band edges of a bulk crystal in our DFT code, 2 runs (2 to 5 atoms): 4 to 8 s each on 16 vCPUs (AMD EPYC, Intel Xeon).", "r²SCAN+rVV10 relaxation of a slab in our DFT code, 5 runs (80 to 180 atoms): 22 to 207 s each on 16 vCPUs (AMD EPYC, Intel Xeon).", "r²SCAN+rVV10 single point of a slab in our DFT code, 5 runs (80 to 180 atoms): 74 to 366 s each on 16 vCPUs (AMD EPYC, Intel Xeon)."]}